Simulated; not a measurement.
{"property": "segregation of a dopant, solute or vacancy to a planar fault", "host": "Rh", "host_structure": "fcc", "fault": "top of the slip by 1/6[1 1 -2] on (1 1 1)", "guest": "Co on a site of Rh", "series": ["Guests on sites of Rh at the top of the slip by 1/6[1 1 -2] on (1 1 1) in fcc Rh"], "definition": "A segregation energy is that of the cell with the guest at a site, less that with it at the reference, 9.9 Å from the fault's middle. A negative one means that the fault binds the guest. The crystal has slipped by 0.56 of the vector, where its energy is highest, so a negative one lowers the barrier to slip.", "method": "r²SCAN, with plane waves and PAW, in a fixed periodic cell of 120 sites, in which the faults lie 22 Å apart and the guest 9.3 Å from its images. The learned potential PET-MAD, which knows no charge, relaxed 15 starts, with the guest or its neighbours pushed off each site. r²SCAN relaxed every atom, from each ideal site, keeping each start's symmetry, with each atomic plane's centre held sideways. The plane waves faded out smoothly about a cutoff of 510 eV, with Gaussian smearing of 0.2 eV, and energies are taken to zero width. It was relaxed on 4×4×1 k-points, and its energy is on 7×7×2. The DFT code's search for lower electronic states ran on each final structure, on the coarser mesh, and included magnetic ones. PBEsol and RPBE repeated the main sites as single points on r²SCAN's structures, at 390 and 390 eV. The structures were scaled by 0.995 for PBEsol and 1.014 for RPBE, which brings the pure host to that functional's own volume. There is no spin–orbit coupling, and no vibration or temperature. Neighbours are listed out to 3.28 Å, or to 1.22 times the nearest one's distance if that is more.", "known_errors": "These segregation energies haven't been checked against measurements. Wider or longer cells, or denser k-meshes, moved the energies of ten substitutional solutes in nonmagnetic elemental metals by 0.005 eV (5%) on average, and at most by 0.02. Larger cells weren't tried in compounds. A search with three times the starts and no symmetry changed one of 13 cases drawn at random, none of them an interstitial, by over 0.01 eV. That was Ni in TiN, by 0.06, which can leave its site in several directions. A metal's expansion is an estimate, corrected by the finer mesh's stress and a guessed stiffness, and can differ by 0.05 Å from its relaxed structure's.", "segregation_energy_on_the_site_nearest_the_fault's_middle_eV": {"r2SCAN": -0.06, "PBEsol": -0.025, "RPBE": -0.019}, "agreement": "The methods agree on the sign. They span 0.041, or 118% of their mean size.", "sites": [{"height_ang": -1.14, "segregation_energy_eV": {"r2SCAN": -0.06, "PBEsol": -0.025, "RPBE": -0.019}, "r2SCAN": {"without_the_guest": {"neighbours_ang": "2 Rh at 2.649, 3 Rh at 2.680, 6 Rh at 2.688, 1 Rh at 3.193", "bader_charge_e": -0.01}, "neighbours_ang": "2 Rh at 2.599, 2 Rh at 2.649, 4 Rh at 2.667, 2 Rh at 2.691, 1 Rh at 2.703, 1 Rh at 3.177", "move_off_the_site_ang": 0.03, "bader_charge_e": 0.49, "moment_muB": 2.18, "segregation_on_the_coarser_mesh_eV": -0.066}}, {"height_ang": -3.32, "segregation_energy_eV": {"r2SCAN": -0.052, "PBEsol": -0.031, "RPBE": -0.038}, "r2SCAN": {"without_the_guest": {"neighbours_ang": "3 Rh at 2.680, 9 Rh at 2.687", "bader_charge_e": 0.01}, "neighbours_ang": "3 Rh at 2.649, 2 Rh at 2.659, 5 Rh at 2.666, 1 Rh at 2.670, 1 Rh at 2.678", "move_off_the_site_ang": 0.01, "bader_charge_e": 0.5, "moment_muB": 2.16, "segregation_on_the_coarser_mesh_eV": -0.06}}, {"height_ang": -5.52, "segregation_energy_eV": {"r2SCAN": 0.013}, "r2SCAN": {"without_the_guest": {"neighbours_ang": "12 Rh at 2.687", "bader_charge_e": 0.0}, "neighbours_ang": "9 Rh at 2.665, 3 Rh at 2.668", "move_off_the_site_ang": 0.0, "bader_charge_e": 0.49, "moment_muB": 2.13, "segregation_on_the_coarser_mesh_eV": 0.013}}, {"height_ang": -7.71, "segregation_energy_eV": {"r2SCAN": 0.007}, "r2SCAN": {"without_the_guest": {"neighbours_ang": "12 Rh at 2.688", "bader_charge_e": 0.0}, "neighbours_ang": "7 Rh at 2.665, 5 Rh at 2.668", "move_off_the_site_ang": 0.0, "bader_charge_e": 0.49, "moment_muB": 2.13, "segregation_on_the_coarser_mesh_eV": 0.008}}, {"height_ang": -9.91, "role": "the reference", "stands_at_eV": 0.0, "r2SCAN": {"without_the_guest": {"neighbours_ang": "12 Rh at 2.688", "bader_charge_e": 0.0}, "neighbours_ang": "11 Rh at 2.666, 1 Rh at 2.669", "move_off_the_site_ang": 0.0, "bader_charge_e": 0.49, "moment_muB": 2.14}}], "change_in_the_fault's_energy_for_each_percent_of_those_sites_mJ_per_m2": {"about": "It's an estimate for dilute guests spread at random, with no segregation. One part sums the energies on the 6 atomic planes of Rh nearest the fault, and is uncertain by about 1.1, from the reference alone. The other is from the fault's own stress, as each per cent changes the lattice by −0.046%, taken as alike along all axes.", "r2SCAN": -5.0, "its_parts": {"from_the_sites": -5.1, "from_the_lattice": 0.1}}, "relaxation_volume_at_the_reference_from_the_cell's_pressure_r2SCAN_ang3": -1.9, "clean_fault_r2SCAN": {"energy_mJ_per_m2": 496, "expansion_along_the_normal_ang": 0.06, "volume_for_each_site_ang3": 13.77}, "perfect_crystal_r2SCAN": {"space_group": "Fm-3m (225)", "unstrained_cell_to_which_the_indices_refer": {"a_ang": 3.801, "b_ang": 3.801, "c_ang": 3.801, "alpha": 90.0, "beta": 90.0, "gamma": 90.0}, "bulk_modulus_at_fixed_shape_and_sites_GPa": 281}, "structures_r2SCAN": {"about": "The atoms are those nearest the guest, in Å from it, with z along the fault's normal.", "cell_ang": [[8.063, -4.655, 0.0], [0.0, 9.311, 0.0], [-0.591, 1.21, 22.007]], "at_a_height_of_-1.14_ang": ["Co 0.000 0.000 0.000", "Rh -0.598 1.199 2.226", "Rh 0.740 -1.118 2.227", "Rh 1.314 2.300 -0.014", "Rh 2.649 -0.012 -0.014", "Rh 1.316 -0.780 -2.183", "Rh -2.666 0.001 -0.029", "Rh -0.018 1.530 -2.184", "Rh -1.332 -2.310 -0.028", "Rh 1.325 -2.342 -0.032", "Rh -1.365 2.318 -0.033", "Rh -1.348 -0.778 -2.209", "Rh -1.945 -1.123 2.247", "Rh 2.085 1.204 2.261", "Rh 2.672 1.543 -2.195", "Rh -0.010 -3.109 -2.203", "Rh -2.697 1.546 -2.203", "Rh -3.293 1.204 2.253", "Rh -0.604 -3.453 2.254", "Rh 0.740 3.532 2.255", "Rh 3.429 -1.125 2.256", "Rh -0.603 -0.348 4.427", "Rh -1.945 3.529 2.252", "Rh 2.084 -3.450 2.252", "Rh 4.023 2.322 -0.013", "Rh 4.019 -0.782 -2.197", "Rh -0.015 4.647 -0.022", "Rh 4.016 -2.337 -0.021", "Rh 1.333 0.769 -4.391", "Rh -1.352 3.875 -2.201"], "at_the_reference": ["Co 0.000 0.000 0.000", "Rh -1.333 -2.307 0.000", "Rh 1.332 2.308 0.000", "Rh 2.665 0.001 0.000", "Rh 1.333 -2.308 0.001", "Rh -2.665 0.000 0.000", "Rh -1.333 2.308 0.000", "Rh 1.333 -0.768 -2.178", "Rh 0.000 -1.539 2.179", "Rh -1.333 -0.770 -2.178", "Rh -1.333 0.770 2.179", "Rh 0.000 1.540 -2.178", "Rh 1.334 0.771 2.179", "Rh 2.685 1.550 -2.189", "Rh -2.685 -1.549 2.190", "Rh 0.000 -3.100 -2.189", "Rh 2.684 -1.550 2.190", "Rh -2.684 1.550 -2.189", "Rh 0.000 3.101 2.189", "Rh 1.342 0.775 -4.385", "Rh 0.000 -1.549 -4.385", "Rh -2.688 -3.100 -2.190", "Rh -1.342 -0.774 4.386", "Rh -1.343 0.775 -4.385", "Rh 0.000 1.550 4.386", "Rh 2.688 3.101 2.191", "Rh 4.030 -0.777 -2.190", "Rh 1.342 -3.879 2.191", "Rh 1.343 -0.775 4.386", "Rh 2.688 -3.101 -2.190"]}, "run_times": ["r²SCAN relaxation of the perfect crystal, in the DFT code (1 atoms): 13 s on 8 vCPUs (AMD EPYC).", "r²SCAN single points of the perfect crystal, in the DFT code (10 atoms): 175 s on 8 vCPUs (AMD EPYC).", "r²SCAN relaxations and single points along a slip, in the DFT code, 2 runs (10 atoms): 179 to 1,861 s each on 16 vCPUs (AMD EPYC).", "a search of a guest's sites and forms on the learned potential PET-MAD (120 atoms): 35 s on 16 vCPUs (AMD EPYC).", "r²SCAN runs of the wide cell without a guest, in the DFT code, 2 runs (120 atoms): 198 to 1,125 s each on 16 vCPUs (AMD EPYC).", "r²SCAN relaxation and single point of a guest at one site, in the DFT code, 5 runs (120 atoms): 3,670 to 7,689 s each on 32 vCPUs (AMD EPYC, Intel Xeon).", "PBEsol search for the perfect crystal's volume, in the DFT code (1 atoms): 7 s on 8 vCPUs (AMD EPYC).", "PBEsol single points on r²SCAN's structures, in the DFT code, 3 runs (120 atoms): 40 to 41 s each on one H100.", "RPBE search for the perfect crystal's volume, in the DFT code (1 atoms): 8 s on 8 vCPUs (AMD EPYC).", "RPBE single points on r²SCAN's structures, in the DFT code, 3 runs (120 atoms): 41 to 42 s each on one H100."]}